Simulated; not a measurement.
{"material": "amorphous Si₈₈La₁₂ oxynitride with 22% N", "family": "silicate, aluminate and oxynitride glasses", "design": {"Al": 0, "Mg": 0, "Sr": 0, "La": 12, "Y": 0, "Sc": 0, "Ta": 0, "Ti": 0, "nitrogen": 22}, "nominal_atomic_percent": {"Si": 32.03, "La": 4.37, "O": 49.61, "N": 13.99}, "method": "One small cell of this glass, which a learned potential quenched from the melt. r²SCAN in the DFT code relaxed the atoms without spin, in a cell whose volume the potential had set, and HSE06 was run on the result. A gap lies between a cell's highest filled and lowest empty levels at Γ, so tail and defect states count. The formation energy is from the elements' crystals and O₂ and N₂ molecules, with no correction. The quench is many orders of magnitude faster than any real melt's, and the glass has no hydrogen or pores, so a deposited film may be denser or lighter. This composition may crystallise, unmix or lose nitrogen when it is really melted.", "check_against_measurements": "None of these values has been checked against measurements.", "atoms_in_the_cell": {"La": 4, "N": 12, "O": 40, "Si": 26}, "shows_crystalline_order": false, "formation_energy_ev_per_atom": -2.514, "r2scan_gap_ev": 3.109, "hse06_gap_ev": 4.44, "relaxation": {"converged": true, "steps": 9, "energy_change_ev": -0.124, "largest_force_left_ev_per_angstrom": 0.043}, "structure_from_the_learned_potential": {"cubic_cell_side_angstrom": 10.436, "positions_angstrom": {"La": [[4.224, 8.658, 4.112], [6.658, 7.776, 7.582], [9.999, 7.222, 2.469], [6.53, 9.518, 0.897]], "N": [[8.622, 3.832, 10.028], [0.339, 8.539, 0.305], [1.424, 8.106, 4.323], [2.549, 0.233, 10.36], [8.187, 8.736, 9.403], [1.563, 6.065, 6.727], [1.831, 1.363, 7.729], [3.449, 6.158, 5.101], [0.639, 5.489, 3.935], [0.908, 0.066, 5.825], [4.322, 3.793, 3.525], [7.092, 10.417, 7.554]], "O": [[9.923, 2.795, 3.326], [5.107, 0.758, 0.606], [0.561, 0.248, 3.193], [9.762, 0.099, 8.024], [5.802, 1.569, 6.235], [5.506, 7.709, 9.718], [4.035, 6.984, 7.768], [5.285, 6.455, 3.123], [3.859, 5.472, 9.891], [9.32, 9.068, 4.269], [8.412, 4.102, 5.227], [5.003, 9.326, 6.319], [2.867, 7.87, 10.102], [5.926, 5.16, 5.255], [0.278, 2.799, 5.976], [6.588, 5.266, 1.107], [7.824, 6.673, 6.005], [3.386, 1.301, 2.581], [7.817, 5.731, 3.445], [9.177, 6.434, 0.113], [7.19, 2.646, 1.106], [8.333, 2.426, 7.131], [1.844, 3.319, 2.662], [6.571, 9.459, 3.722], [10.03, 7.22, 8.256], [0.646, 5.091, 9.349], [1.56, 9.2, 8.364], [3.873, 4.472, 7.495], [8.071, 0.938, 9.876], [9.651, 4.764, 7.33], [8.491, 0.474, 2.62], [9.944, 1.758, 1.007], [7.485, 7.642, 1.896], [4.372, 0.581, 8.307], [2.61, 2.126, 4.949], [10.377, 4.765, 1.545], [4.033, 9.316, 1.98], [5.853, 3.907, 9.407], [3.432, 2.775, 9.464], [8.132, 0.787, 5.116]], "Si": [[3.706, 0.349, 1.287], [9.857, 4.937, 10.429], [7.519, 5.429, 5.049], [0.853, 10.372, 7.54], [5.378, 0.235, 7.124], [0.527, 9.559, 4.462], [9.325, 3.508, 6.406], [3.134, 2.679, 3.445], [9.603, 7.842, 9.729], [7.416, 1.305, 6.447], [4.653, 5.213, 4.197], [1.781, 9.096, 10.011], [4.252, 4.11, 9.07], [9.921, 1.335, 2.589], [3.266, 5.848, 6.827], [4.066, 7.041, 9.461], [1.501, 1.724, 6.04], [3.027, 1.257, 8.985], [6.745, 6.295, 2.332], [0.488, 4.096, 2.996], [1.621, 6.456, 4.926], [0.311, 5.809, 7.871], [8.013, 10.088, 3.972], [6.943, 4.003, 0.188], [8.347, 10.256, 8.726], [8.569, 2.237, 0.276]]}}, "structure_relaxed_by_dft": {"cubic_cell_side_angstrom": 10.436, "positions_angstrom": {"La": [[4.278, 8.663, 4.097], [6.657, 7.76, 7.563], [9.983, 7.194, 2.485], [6.501, 9.526, 0.868]], "N": [[8.625, 3.817, 10.075], [0.328, 8.55, 0.284], [1.378, 8.092, 4.325], [2.539, 0.234, 10.363], [8.178, 8.703, 9.367], [1.554, 6.035, 6.716], [1.819, 1.375, 7.723], [3.436, 6.167, 5.112], [0.67, 5.486, 3.907], [0.898, 0.07, 5.816], [4.37, 3.777, 3.579], [7.085, 10.425, 7.576]], "O": [[9.982, 2.806, 3.315], [5.084, 0.742, 0.571], [0.587, 0.245, 3.192], [9.766, 0.085, 8.005], [5.798, 1.537, 6.202], [5.49, 7.729, 9.731], [4.015, 6.992, 7.785], [5.27, 6.445, 3.125], [3.868, 5.484, 9.911], [9.306, 9.082, 4.247], [8.366, 4.09, 5.239], [5.007, 9.317, 6.328], [2.861, 7.888, 10.121], [5.922, 5.249, 5.306], [0.251, 2.808, 5.985], [6.583, 5.217, 1.137], [7.894, 6.697, 6.01], [3.416, 1.295, 2.591], [7.802, 5.749, 3.468], [9.183, 6.423, 0.111], [7.158, 2.576, 1.07], [8.301, 2.444, 7.152], [1.908, 3.331, 2.608], [6.582, 9.503, 3.697], [10.045, 7.21, 8.247], [0.654, 5.083, 9.335], [1.57, 9.19, 8.345], [3.859, 4.472, 7.514], [8.118, 0.905, 9.882], [9.611, 4.78, 7.331], [8.511, 0.526, 2.64], [9.965, 1.757, 1.008], [7.448, 7.618, 1.87], [4.337, 0.603, 8.277], [2.58, 2.147, 4.934], [10.424, 4.773, 1.523], [4.007, 9.319, 1.974], [5.847, 3.892, 9.418], [3.426, 2.784, 9.485], [8.158, 0.787, 5.147]], "Si": [[3.701, 0.357, 1.281], [9.871, 4.93, 10.422], [7.523, 5.457, 5.07], [0.868, 10.371, 7.526], [5.367, 0.235, 7.128], [0.508, 9.555, 4.459], [9.303, 3.51, 6.412], [3.166, 2.686, 3.436], [9.604, 7.829, 9.718], [7.402, 1.304, 6.459], [4.659, 5.215, 4.227], [1.768, 9.104, 9.998], [4.242, 4.122, 9.092], [9.959, 1.343, 2.591], [3.261, 5.854, 6.838], [4.053, 7.053, 9.471], [1.484, 1.736, 6.027], [3.008, 1.272, 8.991], [6.728, 6.279, 2.345], [0.55, 4.094, 2.957], [1.616, 6.453, 4.93], [0.309, 5.794, 7.866], [8.019, 10.122, 3.967], [6.934, 3.963, 0.205], [8.36, 10.231, 8.718], [8.575, 2.207, 0.294]]}}, "run_times": ["a learned potential's quench at 7 K/ps in LAMMPS, 4 melts to a run, 4 runs (401 to 404 atoms): 4,142 to 4,609 s each on 4 vCPUs (AMD EPYC).", "a learned potential's quench of 6 small cells in LAMMPS (80 atoms): 329 s on 4 vCPUs (AMD EPYC).", "r²SCAN relaxation, 6 runs (80 to 82 atoms): 29 to 79 s each on 16 vCPUs (AMD EPYC, Intel Xeon).", "r²SCAN single point, 6 runs (80 to 82 atoms): 7 to 12 s each on 16 vCPUs (AMD EPYC, Intel Xeon).", "HSE06 single point, 6 runs (80 to 82 atoms): 14 to 28 s each on 16 vCPUs (AMD EPYC, Intel Xeon)."]}